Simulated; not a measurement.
{"formula": "Zr6Ir5Cu", "space_group": "Immm", "property": "orbital make-up of the electronic states", "method": {"name": "r²SCAN, with Löwdin's projections of the states", "program": "our DFT code", "known_error": "In our tests on 61 crystals, our DFT code and VASP agreed within 0.05 eV on a centre and 1 point on a share nine times in ten, but another choice of orbitals often changes a share by 10 to 60% of itself, and typically moves a centre by 0.1 eV, or by 0.3 for an early metal's d and 0.7 for a metal's p."}, "notes": ["Our DFT code projects the states on free atoms' orbitals, made orthogonal by Löwdin's method, and our own script averages over energy, so counts and shares are approximate.", "A shell's centre is the mean energy of the middle 80% of its filled states, over all its element's atoms, and its marks are the means around their 10% and 90% points. Its count includes its share of the bonds, so a formally empty shell has one too.", "Energies are from the Fermi level, and states are counted down to −12 eV, or −17 for Zr 4d. A shell may have gaps between its marks, so its centre is a mean and needn't be a level. Weight in a distant band can pull a mark far out, and the centre too.", "Densities of states are of both spins, and are converged to about 5%, except beside narrow peaks and in dips. Those at the Fermi level are averaged over about 0.1 eV, so beside a steep edge they take in its tail.", "The rest of the states lies in shells that aren't named, such as most elements' outer s, or in no orbital, as between the atoms. Most metals' empty p shells aren't projected on, so their neighbours' counts and shares take in part of that weight.", "These states are calculated without spin–orbit coupling, which would split Ir 5d."], "values": {"filled_shells": {"Zr 4d": {"electrons_per_atom": 3.0, "centre_eV": -3.28, "lower_mark_eV": -5.5, "upper_mark_eV": -0.6}, "Ir 5d": {"electrons_per_atom": 8.0, "centre_eV": -3.57, "lower_mark_eV": -5.0, "upper_mark_eV": -1.8}, "Cu 3d": {"electrons_per_atom": 9.7, "centre_eV": -3.55, "lower_mark_eV": -4.3, "upper_mark_eV": -2.5}}, "states_at_the_fermi_level_per_eV_per_atom": 0.83, "mean_states_per_eV_per_atom_in_ranges_from_the_fermi_level": {"−1.5 to 0 eV": 0.48, "−0.3 to 0 eV": 0.59, "0 to 0.3 eV": 1.0, "0 to 1.5 eV": 1.16}, "shares_at_the_fermi_level_percent": {"Zr 4d": 50, "Ir 5d": 35, "Cu 3d": 1, "the rest": 14}, "states_at_the_fermi_level_per_eV_per_atom_of_its_element": {"Zr 4d": 0.83, "Ir 5d": 0.69, "Cu 3d": 0.081}}, "structure": {"cell": {"a": 4.538, "b": 6.864, "c": 13.643}, "sites": [["Zr", "4g", 0, 0.2543, 0], ["Zr", "8l", 0, 0.2477, 0.3338], ["Ir", "2b", 0, 0.5, 0.5], ["Ir", "4i", 0, 0, 0.1643], ["Ir", "4j", 0.5, 0, 0.3295], ["Cu", "2c", 0.5, 0.5, 0]], "relaxed_in": "r²SCAN", "starting_structure": "a guess, made by putting other elements into a known structure and scaling its cell"}, "ground_state": {"method": "r²SCAN", "program": "our DFT code", "energy_above_hull_meV_per_atom": 96, "magnetic_order": "none"}, "notes_on_the_results": {"notes": ["Within 1.5 eV of the Fermi level the density of states, per eV and atom and averaged over about 0.1 eV, is highest (1.30) at the upper end of that range. Within 1.5 eV of the Fermi level it is lowest (0.28) at −1.35 eV."]}, "run_times": {"this_property": ["Our DFT code, r²SCAN single point with density of states (12 atoms, 8×8×8 k-mesh, 15×15×15 k-mesh for the density of states): 1.9 min on 16 vCPUs (Intel Xeon)."]}}